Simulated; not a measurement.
{"property": "segregation of a dopant, solute or vacancy to a planar fault", "host": "GaAs", "host_structure": "zinc-blende", "fault": "antiphase boundary on (1 1 0)", "guest": "C on a site of As, at a charge of −1", "series": ["Guests on sites of As at the antiphase boundary on (1 1 0) in zinc-blende GaAs"], "definition": "A segregation energy is that of the cell with the guest at a site, less that with it at the reference, 9.1 Å from the fault's middle. A negative one means that the fault binds the guest. The two elements change places across the boundary, so that as built like atoms bond, as many of each. As the clean fault relaxed, its two sides moved 0.3 Å sideways from the ideal structure's. The cell has a uniform background of opposite charge, and no free carriers. The record is for this charge alone, which needn't be the stable one.", "method": "r²SCAN in VASP 6.6.1, with plane waves and PAW, in a fixed periodic cell of 216 sites, in which the faults lie 18 Å apart and the guest 11.3 Å from its images. The learned potential PET-MAD, which knows no charge, relaxed 20 starts, with the guest or its neighbours pushed off each site. r²SCAN relaxed every atom, from each ideal site, shaken and without symmetry. It took the PAW files As, Ga and C, and our own optimiser moved the atoms. Any Bader charges are critic2's, on VASP's grid, and any moments are within the PAW spheres. The plane waves had a cutoff of 500 eV, with Gaussian smearing of 0.01 eV, and energies are taken to zero width. The k-mesh was 2×2×1, shifted off Γ. Each final structure was run with and without spin, unless it had closed shells and a gap of over 0.4 eV, and the lower state kept. HSE06 and PBEsol repeated the main sites as single points on r²SCAN's structures, at 500 and 500 eV. The structures were scaled by 1.002 for PBEsol, which brings the pure host to that functional's own volume. HSE06 began from r²SCAN's spin, at the one k-point (¼, ¼, ¼) and with a coarser grid for the orbitals, and its energies add r²SCAN's change from those to its own mesh and grid. There is no spin–orbit coupling, and no vibration or temperature. Neighbours are listed out to 3.00 Å, or to 1.22 times the nearest one's distance if that is more. The clean fault's and the perfect crystal's values are from smaller cells, with their own meshes and cutoffs. VASP's warning BRMIX is harmless where it comes from starting a charged cell with neutral atoms' densities.", "known_errors": "No segregation energy has been checked against a measurement. Wider or longer cells moved ten guests' energies by 0.003 eV (3%) on average, and at most by 0.019. A search with about three times the starts, and harder shakes, changed one of 32 cases drawn at random by over 0.01 eV: an interstitial H, by 0.08. None of those guests had a lone pair. Any checks and tests that are quoted were made in another program, our DFT code, on like cells. On 33 cases in semiconductors, the two programs' segregation energies differed on average by 0.005 eV (2%) in r²SCAN and 0.004 (2%) in HSE06, and at most by 0.04 of 1.5 eV.", "doubts": ["Some of these results are doubtful; see the notes after them."], "segregation_energy_on_the_site_nearest_the_fault's_middle_eV": {"r2SCAN": 0.116, "HSE06": 0.097, "PBEsol": 0.075}, "agreement": "The methods agree on the sign. They span 0.041, or 43% of their mean size.", "lowest_site_near_the_fault": {"height_ang": -3.04, "segregation_energy_eV": {"r2SCAN": -0.073, "HSE06": -0.077, "PBEsol": -0.074}}, "sites": [{"height_ang": -1.05, "segregation_energy_eV": {"r2SCAN": 0.116, "HSE06": 0.097, "PBEsol": 0.075}, "r2SCAN": {"without_the_guest": {"neighbours_ang": "1 As at 2.452, 2 Ga at 2.480, 1 Ga at 2.487"}, "neighbours_ang": "1 As at 2.047, 1 Ga at 2.062, 2 Ga at 2.075", "move_off_the_site_ang": 0.06, "bader_charge_e": -1.1, "gap_on_a_mesh_that_misses_the_band_edges_eV": 1.1}}, {"height_ang": -3.04, "segregation_energy_eV": {"r2SCAN": -0.073, "HSE06": -0.077, "PBEsol": -0.074}, "r2SCAN": {"without_the_guest": {"neighbours_ang": "1 Ga at 2.446, 2 Ga at 2.452, 1 Ga at 2.460"}, "neighbours_ang": "1 Ga at 2.033, 2 Ga at 2.048, 1 Ga at 2.054", "move_off_the_site_ang": 0.01, "bader_charge_e": -1.3, "gap_on_a_mesh_that_misses_the_band_edges_eV": 1.15}}, {"height_ang": -5.02, "segregation_energy_eV": {"r2SCAN": 0.001}, "r2SCAN": {"without_the_guest": {"neighbours_ang": "2 Ga at 2.456, 2 Ga at 2.465"}, "neighbours_ang": "4 Ga at 2.054", "move_off_the_site_ang": 0.02, "bader_charge_e": -1.3, "gap_on_a_mesh_that_misses_the_band_edges_eV": 1.18}}, {"height_ang": -7.05, "segregation_energy_eV": {"r2SCAN": -0.058}, "r2SCAN": {"without_the_guest": {"neighbours_ang": "4 Ga at 2.453"}, "neighbours_ang": "2 Ga at 2.045, 2 Ga at 2.054", "move_off_the_site_ang": 0.02, "bader_charge_e": -1.3, "gap_on_a_mesh_that_misses_the_band_edges_eV": 1.25}}, {"height_ang": 9.05, "role": "the reference", "stands_at_eV": 0.0, "r2SCAN": {"without_the_guest": {"neighbours_ang": "2 Ga at 2.456, 2 Ga at 2.461"}, "neighbours_ang": "2 Ga at 2.050, 2 Ga at 2.056", "move_off_the_site_ang": 0.01, "bader_charge_e": -1.3, "gap_on_a_mesh_that_misses_the_band_edges_eV": 1.28}}], "clean_fault_r2SCAN": {"energy_mJ_per_m2": 497, "expansion_along_the_normal_ang": 0.044, "volume_for_each_site_ang3": 22.86}, "perfect_crystal_r2SCAN": {"space_group": "F-43m (216)", "unstrained_cell_to_which_the_indices_refer": {"a_ang": 5.672, "b_ang": 5.672, "c_ang": 5.672, "alpha": 90.0, "beta": 90.0, "gamma": 90.0}, "bulk_modulus_at_fixed_shape_and_sites_GPa": 74, "unstrained_gap_on_its_own_denser_mesh_eV": 0.98}, "structures_r2SCAN": {"about": "The atoms are those nearest the guest, in Å from it, with z along the fault's normal.", "cell_ang": [[0.0, 11.344, 0.0], [-12.032, 0.0, 0.0], [0.0, 0.0, 36.183]], "at_a_height_of_-1.05_ang": ["C 0.000 0.000 0.000", "As 0.001 1.062 1.750", "Ga 0.001 1.225 -1.659", "Ga -1.655 -1.249 0.066", "Ga 1.655 -1.249 0.066", "Ga -1.958 2.620 1.891", "Ga 1.959 2.620 1.891", "As -1.971 -2.713 -1.963", "As 1.971 -2.713 -1.963", "Ga 0.001 -0.279 3.883", "As 0.000 0.046 -3.897", "As -3.932 -0.066 -0.031", "As 3.933 -0.066 -0.031", "As -1.941 2.806 -1.980", "As 1.942 2.806 -1.980", "Ga -1.943 -2.897 1.869", "Ga 1.944 -2.897 1.869"], "at_the_reference": ["C 0.000 0.000 0.000", "Ga -0.001 -1.190 -1.670", "Ga 0.000 -1.191 1.670", "Ga -1.681 1.181 0.000", "Ga 1.682 1.182 -0.001", "As 1.946 -2.762 -1.950", "As 1.947 -2.763 1.948", "As -1.948 -2.762 -1.949", "As -1.948 -2.762 1.949", "As -1.966 2.768 1.928", "As -1.966 2.767 -1.930", "As 1.965 2.768 -1.930", "As 1.965 2.769 1.929", "As 0.000 -0.008 3.909", "As -0.001 -0.008 -3.910", "As 3.941 0.024 -0.001", "As -3.941 0.024 0.000"]}, "notes_on_the_results": {"doubts": ["The two farthest sites differ by 0.058 eV, or 50% of the largest energy near the fault, so the reference is that uncertain."]}, "run_times": ["r²SCAN relaxation of the perfect crystal, in VASP (2 atoms): 119 s on 16 vCPUs (AMD EPYC).", "a search of a boundary's structures on the learned potential PET-MAD (36 atoms): 44 s on 16 vCPUs (AMD EPYC).", "r²SCAN relaxation of a fault, with single points of it and of the perfect crystal, in VASP (36 atoms): 2,932 s on 32 vCPUs (AMD EPYC).", "a search of a guest's sites and forms on the learned potential PET-MAD (216 atoms): 118 s on 16 vCPUs (AMD EPYC).", "r²SCAN runs of the wide cell without a guest, in VASP, 2 runs (216 atoms): 696 to 3,442 s each on 32 vCPUs (AMD EPYC, Intel Xeon).", "r²SCAN relaxation and single point of a guest at one site, in VASP, 5 runs (216 atoms): 3,528 to 5,281 s each on 32 vCPUs (AMD EPYC, Intel Xeon).", "HSE06 single points on r²SCAN's structures, in VASP, 3 runs (216 atoms): 5,397 to 6,503 s each on 32 vCPUs (AMD EPYC).", "PBEsol search for the perfect crystal's volume, in VASP (2 atoms): 22 s on 16 vCPUs (Intel Xeon).", "PBEsol single points on r²SCAN's structures, in VASP, 3 runs (216 atoms): 541 to 712 s each on 32 vCPUs (AMD EPYC, Intel Xeon)."]}